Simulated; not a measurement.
{"reaction": "Sc(N(CH3)2)3 + NH2 → Sc(CH3NCH2)(N(CH3)2)2 + NH3", "what": "Abstraction in the gas: NH2 takes H from C.", "about": "One reaction of two uncharged molecules in the gas. The first is a precursor for atomic layer or chemical vapour deposition, a fragment of one or the product of its earlier exchanges, and the other a co-reactant, etchant, by-product or radical that it may meet. Such reactions run where doses overlap, and are only analogues of those on a surface. The reaction was listed by rule, so the same pair may react faster in another way, and its molecules may never have been made. Each is taken as a monomer, though some, such as BH3 and many of Al's, dimerise. Formulas show which atoms are joined, and no multiple bonds.", "method": {"program": "PySCF 2.15.1, in Gaussian basis sets with density fitting. Elements beyond Kr have scalar-relativistic core potentials, and lighter ones no relativity.", "search": "The learned potential OrbMol-v2 searched each molecule's shapes, conformers and spins. It sought the path from random guesses with the bonds half made, and by drawing the free molecules together, and followed each saddle down on both sides. Isomers of one complex are taken to interconvert freely.", "structures": "The lowest few forms of each molecule and the lowest path's saddles were relaxed in ωB97X-D3(BJ), in def2-TZVP with def2-SVP on C and H. So were that path's intermediates, and the reactants' complex and the deepest one where the potential binds them by over 34 kJ/mol, in one whole spin. That functional also gave the harmonic vibrations (by finite differences), the dipoles, the Mayer bond orders and the Hirshfeld charges, whose free atoms are spherical, spin-restricted Hartree–Fock ones.", "energies": "Single points on those structures in def2-TZVPD, with no counterpoise correction. ωB97M-V is the main method, and each molecule has the spin that is lowest in it. Open shells are unrestricted, and so is a singlet saddle, pair's complex or molecule with a partly filled d shell, where ωB97X-D3(BJ) finds that lower. Those states were tested for stability only in that functional, from which the others start. The d⁰ molecules of Cr, Ru and Os were tested too, unless a doubt says otherwise, but are taken as open shells only where all four functionals prefer that by 8 kJ/mol or more, since exact exchange favours it. Other singlet molecules are restricted and untested. r²SCAN has no exact exchange, and usually puts barriers too low. Spin–orbit coupling is left out, but for the levels of free O, OH and halogen atoms, which are from separate first-order PBE0 runs in our DFT code.", "thermal_terms": "Ideal gases at 1 bar, of rigid rotors with unscaled harmonic vibrations, each in one conformer. The entropy of modes under about 100 cm⁻¹ is damped by Grimme's formula. All the methods share these terms.", "rates": "Transition-state theory from the free reactants over each saddle, with Eckart's tunnelling. That is in series with their meeting, as hard spheres 5 Å across, and with the products' parting, by detailed balance with such a meeting (or for a single product, with its falling apart at kT/h). They're forward rates, in the limit of high pressure, with any complex in a steady state. An error of 10 kJ/mol changes one eightfold at 300 °C. The shared entropies' error can be tenfold too, and isn't in the spread."}, "known_errors": ["Against measurements on small molecules, ωB97M-V missed three of our five marks. Its reaction enthalpies are off by 7 kJ/mol on average (8%) in 27 cases with no transition metal, which passed, and by 20 (24%) in 14 with one, which missed. Its 16 rates of abstraction are off threefold on average, which passed. Its 12 other rates are off twentyfold, and their changes between like cases by 106%, which missed. The worst are its only two of transition metals: Ti(NMe2)4 with NH3 is ten million times too slow, for no known reason, and Fe(CO)4 with H2, which changes spin, 20,000 times too fast. Its 20 activation energies are off by 7 kJ/mol (42%), which missed. In that order CCSD(T), which lacks that Ti case, is off by 6%, 16%, elevenfold, eightfold and 21%. Four more cases have no calculated rate. Nearly all the rates are of silanes and germanes, and none is of Mo, W, Ru, Rh or Ir, nor of an exchange between centres, a silylation, an addition to an oxo or a transfer of O.", "In 47 random cases with a rate, most of them small, a separate search from other random starts gave one over ten times higher in 1 (2%), by 300,000 times, and over ten times lower in 2.", "DFT refines only the potential's lowest saddle for a stage, unless that fails. "], "molecules": {"Sc(N(CH3)2)3": {"spin": "singlet", "reacting_bonds": ["C–H 1.11 Å, order 0.95"], "charges_e": ["Sc +0.68", "C -0.07"], "dipole_D": 0.02, "symmetry_number": 6}, "NH2": {"spin": "doublet", "dipole_D": 1.95, "symmetry_number": 2}, "Sc(CH3NCH2)(N(CH3)2)2": {"spin": "doublet", "charges_e": ["Sc +0.60"], "dipole_D": 0.98, "symmetry_number": 1}, "NH3": {"spin": "singlet", "reacting_bonds": ["N–H 1.01 Å, order 1.00"], "charges_e": ["N -0.33"], "dipole_D": 1.7, "symmetry_number": 3}}, "reaction_enthalpy_at_298_K_kJ_mol": {"ωB97M-V": -107.6, "PW6B95-D3(BJ)": -113.0, "PBE0-D3(BJ)": -106.4, "r²SCAN-D4": -106.9, "range": "6.6 kJ/mol, 6% of their mean size", "signs": "agree"}, "of_which_zero_point_kJ_mol": 5.9, "reaction_entropy_at_298_K_J_mol_K": 11.9, "ωB97M-V_reaction_free_energy_at_1_bar_kJ_mol": {"100 °C": -112.0, "200 °C": -113.2, "300 °C": -114.4, "400 °C": -115.6}, "paths": [{"whole_spin": "doublet", "tries": 224, "path": "The lowest found. A lower one may exist.", "stages": [{"saddle_between": "the reactants' complex and the products' complex, by descents on the potential, whose saddle is like this one", "imaginary_mode_cm-1": "1060i", "enthalpy_over_the_free_reactants_at_298_K_kJ_mol": {"ωB97M-V": -123.8, "PW6B95-D3(BJ)": -130.3, "PBE0-D3(BJ)": -135.7, "r²SCAN-D4": -143.2, "range": "19.4 kJ/mol, 15% of their mean size", "signs": "agree"}, "of_which_zero_point_kJ_mol": 0.7, "entropy_at_298_K_J_mol_K": -144.5, "parting": ["C–H 1.31 Å, order 0.62"], "forming": ["N–H 1.48 Å, order 0.29"], "other_bonds_between_the_two": ["Sc–N 2.18 Å, order 0.63"], "charge_on_the_first_reactants_atoms_e": 0.14, "spin_on_them": 0.89, "structure_Å": "Sc 0.00 0.00 0.00; C 3.02 0.81 -0.84; H 3.83 1.53 -0.61; H 3.50 -0.16 -1.06; H 2.49 1.15 -1.75; N 2.09 0.71 0.26; C 2.58 0.15 1.43; H 3.68 0.03 1.50; H 2.15 0.58 2.35; H 1.89 -0.96 1.43; C -1.15 0.24 -2.94; H -0.62 0.77 -3.76; H -1.84 0.97 -2.48; H -1.77 -0.55 -3.42; N -0.24 -0.30 -1.96; C 0.69 -1.25 -2.53; H 1.32 -0.81 -3.32; H 1.37 -1.64 -1.75; H 0.18 -2.13 -2.98; C -1.11 1.22 2.41; H -1.92 0.80 3.04; H -0.99 2.29 2.70; H -0.18 0.71 2.70; N -1.37 1.05 0.99; C -2.59 1.70 0.58; H -2.57 2.80 0.76; H -2.76 1.56 -0.50; H -3.48 1.31 1.11; N 0.67 -1.74 1.13; H 0.95 -2.60 0.66; H 0.20 -2.02 1.98"}], "lowest_complexes_found": [{"what": "the products' complex", "enthalpy_over_the_free_reactants_at_298_K_kJ_mol": {"ωB97M-V": -199.6, "PW6B95-D3(BJ)": -199.9, "PBE0-D3(BJ)": -196.9, "r²SCAN-D4": -198.8, "range": "3.0 kJ/mol, 2% of their mean size", "signs": "agree"}, "entropy_at_298_K_J_mol_K": -120.5, "parting": ["C–H 4.22 Å, order 0.00"], "forming": ["N–H 1.02 Å, order 0.96"], "other_bonds_between_the_two": ["Sc–N 2.34 Å, order 0.34"], "charge_on_the_first_reactants_atoms_e": -0.1, "spin_on_them": 0.98}, {"what": "the reactants' complex", "enthalpy_over_the_free_reactants_at_298_K_kJ_mol": {"ωB97M-V": -181.3, "PW6B95-D3(BJ)": -195.6, "PBE0-D3(BJ)": -192.3, "r²SCAN-D4": -205.9, "range": "24.6 kJ/mol, 13% of their mean size", "signs": "agree"}, "entropy_at_298_K_J_mol_K": -129.8, "parting": ["C–H 1.11 Å, order 0.94"], "forming": ["N–H 2.92 Å, order 0.00"], "other_bonds_between_the_two": ["Sc–N 2.03 Å, order 0.94"], "charge_on_the_first_reactants_atoms_e": 0.29, "spin_on_them": 0.99}]}], "rates": {"°C": [100, 200, 300, 400], "log10_rate_constant_cm3_per_molecule_and_s": {"ωB97M-V": [-9.2, -9.2, -9.1, -9.1], "PW6B95-D3(BJ)": [-9.2, -9.2, -9.1, -9.1], "PBE0-D3(BJ)": [-9.2, -9.2, -9.1, -9.1], "r²SCAN-D4": [-9.2, -9.2, -9.1, -9.1], "range": [0.0, 0.0, 0.0, 0.0]}, "ωB97M-V_log10_chance_per_collision": [0.0, 0.0, 0.0, 0.0], "ωB97M-V_limited_at_300_°C_by": "the reactants' meeting, so this is only a ceiling, and the need to line up can make the real rate far lower", "ωB97M-V_tunnelling_factor_at_the_highest_saddle": [1.0, 1.0, 1.0, 1.0]}, "doubts": ["Some of these results are doubtful; see the notes after them."], "notes_on_the_results": {"doubts": ["Its highest saddle lies below the free reactants in electronic energy, where transition-state theory overstates the rate. No barrier was sought on the way into the complex before it."]}, "run_times": ["search over shapes, conformers and spins, with the learned potential OrbMol-v2, 2 runs (27 to 28 atoms): 89 to 118 s each on 16 vCPUs (AMD EPYC).", "ωB97X-D3(BJ) relaxations and vibrations, and single points in four functionals, in PySCF, 2 runs (27 to 28 atoms): 1,574 to 2,967 s each on 16 vCPUs (AMD EPYC).", "search over shapes, conformers and spins, with the learned potential OrbMol-v2, 2 runs (3 to 4 atoms): 9 to 12 s each on 4 vCPUs (AMD EPYC).", "ωB97X-D3(BJ) relaxations and vibrations, and single points in four functionals, in PySCF, 2 runs (3 to 4 atoms): 12 to 16 s each on 4 vCPUs (AMD EPYC).", "search for a reaction's path, with the learned potential OrbMol-v2, 2 runs (31 atoms): 735 to 1,416 s each on 16 vCPUs (AMD EPYC, Intel Xeon).", "ωB97X-D3(BJ) saddle search and vibrations, and single points in four functionals, in PySCF (31 atoms): 5,769 s on 16 vCPUs (AMD EPYC).", "ωB97X-D3(BJ) relaxation of a complex, its vibrations, and single points in four functionals, in PySCF, 2 runs (31 atoms): 4,360 to 9,818 s each on 16 vCPUs (AMD EPYC, Intel Xeon)."]}